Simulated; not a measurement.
{"material": "P6/mmm YGa₂(10-11) on Cm ScAl₃N₄(010) [wurtzite (11-20)]", "family": "metals on semiconductors and insulators", "design": {"substrate": "ScAl3N4", "film": "YGa2", "fit": 1}, "method": "One abrupt interface between two stoichiometric slabs in vacuum, at 0 K, with the film strained to the substrate. Indices are on the axes of each space group's standard setting. Each crystal was relaxed beforehand in r²SCAN+rVV10 in VASP. The learned potential PET-MAD ranked its faces and endings, and with D3 chose the arrangement, and but for magnetic metals and some other magnets set the film's thinning and inner displacements and each slab's far face, which DFT holds as they are. r²SCAN+rVV10 in our DFT code (PAW, 480 eV, dipole correction) relaxed up to 6 Å on each side of the interface, and the same atoms of each slab alone, for up to three pairs of endings. The values are those of the pair with the highest work of separation less the cost of its two cuts, which is the potential's less what the bare slabs gain in DFT. Band edges are those of the unstrained bulk crystals in HSE06, plus any spin–orbit shift from r²SCAN in VASP, lined up by the atoms' potentials in each slab's middle, and followed to the interface along any field there.", "check_against_measurements": {"summary": "The barriers were compared with published measurements on 249 pairs, whatever face was measured and with a pair's two barriers related by its measured gap, and were 0.45 eV off for electrons and 0.53 for holes (root mean square), with the largest misses on wide gaps. Their differences between two substrates under one metal beat predicting none, though for electrons only narrowly without the gaps of over 5 eV, but those between two metals on one substrate didn't: they were 0.44 eV off against 0.38, though 70% of those measured at 0.2 eV or more had the right sign. The works were compared with those of 62 pairs, mostly from liquid drops on ceramics or glass and then raised by 28% (the median by which the solid metals' calculated surface energies exceed their liquids' measured surface tensions), and were 0.76 J/m² too high on average, most of all on nitrides, SiC and diamond, and their differences were worse than predicting none (1.04 against 0.54 J/m²). The dipole is unchecked. Where two metals' barriers were calculated to differ by 0.65 eV or more, the measured difference was typically a third of that, so a ranking of metals is the calculation's, and may not hold in real contacts. The 25 electron barriers that were calculated at 0.6 eV or less, with 1.5 eV or more for holes, were 0.5 eV too low on average. About a fifth of the library was added after this comparison: most of its magnets, ordered alloys and semimetals, every crystal of over 24 atoms, and those with Pr, Nd or a noble gas. Eleven electron barriers with those metals, seven of them Cr's, were then 0.77 eV off, or 0.43 without Cr on BN, which was 2.2 eV too low. Three more were stopped unfinished.", "properties": {"electron barrier": {"bar": "missed, with an error in a change of substrate of 0.63 eV, against a bar of 0.40 and 1.31 for predicting no change", "least_change_taken_as_resolved": "0.65 eV"}, "hole barrier": {"bar": "missed, with an error in a change of substrate of 0.80 eV, against a bar of 0.40 and 1.71 for predicting no change", "least_change_taken_as_resolved": "0.8 eV"}}, "failed": {"a barrier's change between two metals on one substrate": "an error of 0.44 eV, against a bar of 0.40 and 0.38 for predicting no change", "work of separation": "an error in a change of 1.04 J/m², against a bar of 0.45 and 0.54 for predicting no change"}}, "known_limit": "Against measurements of liquid metals on crystals with a gap, this method's works of separation did worse than predicting no change. They are those of ideal, clean faces, and can be many times the measured ones, above all on diamond, SiC and nitrides. Our DFT code often warns that a k-mesh, which is shifted off Γ, lacks the crystal's symmetry. For 107 bulk crystals with that warning, the HSE06 gaps were within 0.1 eV of VASP's. Its effect on the slabs is untested.", "warnings": ["ScAl₃N₄ is a small ordered cell, which stands for a crystal whose mixed atoms are usually disordered. Its gap and band edges may differ from a random one's by a few tenths of an eV.", "Nothing tests how far the two crystals would react in time, or whether this interface could be grown. Other faces, endings or oxygen contents can give very different values."], "substrate": {"formula": "ScAl3N4", "space_group": "Cm", "lattice_lengths_A": [11.554, 3.202, 5.592], "face": "(010)", "cells_in_the_ending": 1, "outer_planes_before_relaxing": "ScAl₃N₄, ScAl₃N₄ at 1.6 Å", "on_the_relaxed_bare_face": "each element's outermost atom lies at a depth of 0.0 Å for Sc, 0.1 Å for N and 0.4 Å for Al", "hse06_gap_eV": 5.04, "r2scan_rvv10_gap_without_spin_orbit_coupling_eV": 4.23, "spin_orbit_coupling_included": false, "bare_ionisation_energy_eV": 6.02, "bare_electron_affinity_eV": 0.98}, "film": {"formula": "YGa2", "space_group": "P6/mmm", "lattice_lengths_A": [4.164, 4.164, 4.111], "face": "(10-11)", "cells_in_the_ending": 1, "outer_planes_before_relaxing": "Ga, Y at 0.5 Å, Ga at 0.9 Å, Ga at 2.7 Å", "on_the_relaxed_bare_face": "each element's outermost atom lies at a depth of 0.0 Å for Ga and 0.4 Å for Y", "note": "The lattice lengths are the unstrained crystal's, and the bare levels the strained film's.", "bare_work_function_eV": 4.16}, "fit": "5 cells of YGa₂(10-11) on 2 of ScAl₃N₄(010), with [10-1-2] along [001], in 113.1 Å² and 267 atoms; the film is strained by +2.3% and −2.9% in the plane and +0.6% along its normal", "values": {"electron_barrier_eV": 2.09, "hole_barrier_eV": 2.95, "work_of_separation_J_per_m2": 1.46, "shortest_distance_across_A": 2.04, "interface_dipole_eV": 1.09}, "standard_errors": {}, "definitions": {"electron_barrier_eV": "The substrate's conduction edge less the Fermi level.", "hole_barrier_eV": "The Fermi level less the substrate's valence edge.", "work_of_separation_J_per_m2": "The energy to part the interface into two relaxed slabs, with the film still strained.", "shortest_distance_across_A": "The shortest distance between an atom of the substrate and one of the film.", "interface_dipole_eV": "How far joining raises the film's levels against the substrate's, from where a common vacuum level puts them."}, "search": ["the learned potential PET-MAD, with D3's dispersion, relaxed 32 placings, and has a work of separation of 1.57 J/m² for this one", "ScAl₃N₄ ends, before relaxing and in one cell of its face, in ScAl₃N₄, ScAl₃N₄ at 1.6 Å", "YGa₂ ends, before relaxing and in one cell of its face, in Ga, Y at 0.5 Å, Ga at 0.9 Å, Ga at 2.7 Å", "ScAl₃N₄'s indices are on its ordered cell's axes, and its (010) is the (11-20) face of its parent wurtzite"], "other_endings": [], "bonding": "shortest distance across 2.04 Å (Ga–N, the film's atom first); contacts within 1.17 times their covalent radii and 0.7 Å of both atoms' shortest: Ga–N 2.7 per nm² at 2.04–2.12 Å, Y–N 5.3 per nm² at 2.23–3.02 Å, Ga–Al 3.5 per nm² at 2.63–2.82 Å, Y–Al 4.4 per nm² at 2.79–3.30 Å, Ga–Sc 1.8 per nm² at 2.85–3.01 Å, Y–Sc 1.8 per nm² at 2.91–3.15 Å", "structure": {"cell_A": [[-11.184, 0.0, 0.0], [-5.592, -10.111, 0.0], [0.0, 0.0, 44.8]], "symbols": "Sc Al Al Al N N N N Sc Al Al Al N N N N Sc Al Al Al N N N N Sc Al Al Al N N N N Sc Al Al Al N N N N Sc Al Al Al N N N N Sc Al Al Al N N N N Sc Al Al Al N N N N Sc Al Al Al N N N N Sc Al Al Al N N N N Sc Al Al Al N N N N Sc Al Al Al N N N N Sc Al Al Al N N N N Sc Al Al Al N N N N Sc Al Al Al N N N N Sc Al Al Al N N N N Sc Al Al Al N N N N Sc Al Al Al N N N N Sc Al Al Al N N N N Sc Al Al Al N N N N Sc Al Al Al N N N N Sc Al Al Al N N N N Sc Al Al Al N N N N Sc Al Al Al N N N N Ga Y Ga Ga Y Ga Ga Y Ga Ga Y Ga Ga Y Ga Ga Y Ga Ga Y Ga Ga Y Ga Ga Y Ga Ga Y Ga Ga Y Ga Ga Y Ga Ga Y Ga Ga Y Ga Ga Y Ga Ga Y Ga Ga Y Ga Ga Y Ga Ga Y Ga Ga Y Ga Ga Y Ga Ga Y Ga Ga Y Ga Ga Y Ga Ga Y Ga", "substrate_atoms": 192, "positions_from_the_learned_potential_A": [[-8.47, -5.12, 6.75], [-6.7, -7.4, 7.33], [-8.17, -9.98, 7.2], [-6.78, -2.45, 7.24], [-6.54, -5.64, 7.04], [-8.33, -8.18, 7.12], [-6.63, -0.71, 6.83], [-8.41, -3.18, 7.11], [-11.16, -0.05, 8.43], [-9.32, -2.51, 8.57], [-11.2, -5.01, 8.53], [-9.35, -7.56, 8.57], [-9.18, -0.6, 8.57], [-11.18, -3.05, 8.58], [-9.46, -5.7, 8.45], [-11.18, -8.08, 8.62], [-8.41, -5.07, 10.1], [-6.5, -7.5, 10.21], [-8.34, -10.08, 10.17], [-6.55, -2.51, 10.2], [-6.41, -5.59, 10.17], [-8.36, -8.1, 10.18], [-6.6, -0.63, 10.1], [-8.4, -2.99, 10.19], [-11.18, -0.0, 11.76], [-9.28, -2.43, 11.76], [-11.15, -5.0, 11.76], [-9.32, -7.57, 11.76], [-9.19, -0.53, 11.76], [-11.14, -3.04, 11.76], [-9.43, -5.7, 11.76], [-11.18, -8.03, 11.76], [-8.39, -5.06, 13.36], [-6.48, -7.49, 13.36], [-8.35, -10.06, 13.36], [-6.53, -2.51, 13.36], [-6.39, -5.58, 13.36], [-8.35, -8.1, 13.36], [-6.63, -0.64, 13.36], [-8.39, -2.98, 13.36], [-11.18, -0.0, 14.96], [-9.28, -2.43, 14.96], [-11.15, -5.0, 14.96], [-9.32, -7.57, 14.96], [-9.19, -0.53, 14.96], [-11.14, -3.04, 14.96], [-9.43, -5.7, 14.96], [-11.18, -8.03, 14.96], [-8.39, -5.06, 16.56], [-6.48, -7.49, 16.56], [-8.35, -10.06, 16.56], [-6.53, -2.51, 16.56], [-6.39, -5.58, 16.56], [-8.35, -8.1, 16.56], [-6.63, -0.64, 16.56], [-8.39, -2.98, 16.56], [-11.18, -0.0, 18.16], [-9.28, -2.43, 18.16], [-11.15, -5.0, 18.16], [-9.32, -7.57, 18.16], [-9.19, -0.53, 18.16], [-11.14, -3.04, 18.16], [-9.43, -5.7, 18.16], [-11.18, -8.03, 18.16], [-8.41, -5.07, 19.8], [-6.49, -7.49, 19.74], [-8.35, -10.08, 19.75], [-6.53, -2.5, 19.73], [-6.42, -5.59, 19.75], [-8.36, -8.11, 19.75], [-6.64, -0.63, 19.77], [-8.38, -2.99, 19.74], [-0.01, -0.01, 21.41], [-9.27, -2.42, 21.29], [-11.15, -5.05, 21.37], [-9.34, -7.57, 21.29], [-9.21, -0.51, 21.32], [-11.11, -3.1, 21.32], [-9.4, -5.7, 21.51], [-11.19, -8.04, 21.34], [-8.47, -4.94, 23.15], [-6.53, -7.49, 22.89], [-2.81, -0.05, 22.9], [-6.51, -2.41, 22.91], [-6.53, -5.58, 22.9], [-8.32, -8.21, 22.83], [-6.69, -0.54, 23.04], [-8.33, -2.91, 22.87], [-0.33, -0.2, 24.63], [-9.31, -2.22, 24.31], [-11.15, -5.09, 24.54], [-9.35, -7.62, 24.21], [-9.53, -0.38, 24.39], [-10.88, -3.25, 24.41], [-9.39, -5.88, 24.93], [-11.08, -8.12, 24.46], [-2.88, -5.12, 6.75], [-12.29, -7.4, 7.33], [-13.76, -9.98, 7.2], [-12.37, -2.45, 7.24], [-12.13, -5.64, 7.04], [-13.92, -8.18, 7.12], [-1.04, -0.71, 6.83], [-2.81, -3.18, 7.11], [-5.57, -0.05, 8.43], [-3.72, -2.51, 8.57], [-5.61, -5.01, 8.53], [-14.95, -7.56, 8.57], [-3.59, -0.6, 8.57], [-5.59, -3.05, 8.58], [-3.86, -5.7, 8.45], [-5.59, -8.08, 8.62], [-2.82, -5.07, 10.1], [-12.09, -7.5, 10.21], [-13.94, -10.08, 10.17], [-12.14, -2.51, 10.2], [-12.0, -5.59, 10.17], [-13.96, -8.1, 10.18], [-1.01, -0.63, 10.1], [-2.81, -2.99, 10.19], [-5.59, -0.0, 11.76], [-3.69, -2.43, 11.76], [-5.56, -5.0, 11.76], [-14.91, -7.57, 11.76], [-3.59, -0.53, 11.76], [-5.55, -3.04, 11.76], [-3.83, -5.7, 11.76], [-5.59, -8.03, 11.76], [-13.98, -5.06, 13.36], [-12.07, -7.49, 13.36], [-13.94, -10.06, 13.36], [-12.12, -2.51, 13.36], [-11.98, -5.58, 13.36], [-13.94, -8.1, 13.36], [-1.04, -0.64, 13.36], [-2.79, -2.98, 13.36], [-5.59, -0.0, 14.96], [-3.69, -2.43, 14.96], [-5.56, -5.0, 14.96], [-14.91, -7.57, 14.96], [-3.59, -0.53, 14.96], [-5.55, -3.04, 14.96], [-3.83, -5.7, 14.96], [-5.59, -8.03, 14.96], [-13.98, -5.06, 16.56], [-12.07, -7.49, 16.56], [-13.94, -10.06, 16.56], [-12.12, -2.51, 16.56], [-11.98, -5.58, 16.56], [-13.94, -8.1, 16.56], [-1.04, -0.64, 16.56], [-2.79, -2.98, 16.56], [-5.59, -0.0, 18.16], [-3.69, -2.43, 18.16], [-5.56, -5.0, 18.16], [-14.91, -7.57, 18.16], [-3.59, -0.53, 18.16], [-5.55, -3.04, 18.16], [-3.83, -5.7, 18.16], [-5.59, -8.03, 18.16], [-13.98, -5.07, 19.79], [-12.08, -7.49, 19.74], [-13.95, -10.05, 19.74], [-12.11, -2.52, 19.74], [-11.98, -5.59, 19.78], [-13.95, -8.08, 19.76], [-1.03, -0.64, 19.79], [-2.78, -3.0, 19.73], [-5.62, -0.0, 21.37], [-3.69, -2.5, 21.29], [-5.59, -4.98, 21.33], [-14.95, -7.54, 21.32], [-3.64, -0.59, 21.34], [-5.57, -3.03, 21.32], [-3.86, -5.67, 21.44], [-5.61, -8.04, 21.35], [-14.05, -5.2, 23.14], [-12.1, -7.55, 22.95], [-14.04, -9.98, 22.93], [-12.06, -2.66, 22.92], [-12.0, -5.66, 23.0], [-14.0, -8.03, 22.94], [-1.12, -0.8, 22.95], [-2.72, -3.13, 22.83], [-5.68, -0.01, 24.69], [-3.67, -2.52, 24.29], [-5.69, -4.82, 24.39], [-15.13, -7.64, 24.45], [-3.63, -0.64, 24.57], [-5.46, -2.98, 24.36], [-4.15, -5.78, 24.71], [-5.74, -8.23, 24.47], [-2.51, -1.72, 38.05], [-6.03, -9.81, 37.64], [-9.29, -9.81, 37.4], [-10.82, -1.72, 35.43], [-2.96, -1.72, 34.95], [-6.17, -9.81, 34.55], [-7.73, -9.81, 32.73], [-10.94, -1.72, 32.26], [-2.97, -1.72, 31.8], [-4.5, -1.73, 29.99], [-7.78, -9.8, 29.47], [-11.02, -1.65, 29.15], [-1.23, -1.51, 27.17], [-10.13, -3.63, 26.88], [-8.44, -9.82, 26.27], [-13.7, -9.81, 38.05], [-11.63, -7.79, 37.64], [-14.88, -7.79, 37.4], [-10.82, -9.81, 35.43], [-14.15, -9.81, 34.95], [-11.77, -7.79, 34.55], [-13.32, -7.79, 32.73], [-10.94, -9.81, 32.26], [-14.15, -9.81, 31.8], [-15.71, -9.71, 29.96], [-13.32, -7.78, 29.52], [-11.12, -9.81, 29.29], [-12.42, -9.91, 27.29], [-4.63, -1.89, 27.01], [-13.43, -7.83, 26.46], [-8.1, -7.79, 38.05], [-6.03, -5.76, 37.64], [-9.29, -5.77, 37.4], [-5.23, -7.79, 35.43], [-8.55, -7.79, 34.95], [-6.17, -5.77, 34.55], [-7.73, -5.76, 32.73], [-5.35, -7.79, 32.26], [-8.56, -7.79, 31.8], [-10.03, -7.76, 29.88], [-7.75, -5.81, 29.57], [-5.57, -7.83, 28.76], [-6.75, -7.89, 26.17], [-15.35, -9.86, 26.9], [-7.78, -5.72, 26.19], [-13.7, -5.77, 38.05], [-11.63, -3.74, 37.64], [-3.7, -3.74, 37.4], [-10.82, -5.77, 35.43], [-14.15, -5.77, 34.95], [-11.77, -3.74, 34.55], [-2.14, -3.74, 32.73], [-10.94, -5.77, 32.26], [-14.15, -5.76, 31.8], [-4.55, -5.92, 29.99], [-2.15, -3.7, 29.48], [-11.08, -5.72, 29.12], [-12.43, -5.62, 27.02], [-10.3, -7.55, 26.84], [-2.35, -3.53, 26.42], [-8.1, -3.74, 38.05], [-6.03, -1.72, 37.64], [-9.29, -1.72, 37.4], [-5.23, -3.74, 35.43], [-8.55, -3.74, 34.95], [-6.17, -1.72, 34.55], [-7.73, -1.72, 32.73], [-5.35, -3.74, 32.26], [-8.56, -3.74, 31.8], [-10.13, -3.71, 29.99], [-7.75, -1.73, 29.58], [-5.38, -3.83, 29.22], [-7.0, -3.87, 27.46], [-4.3, -5.75, 26.93], [-7.82, -1.88, 26.47]], "relaxed_positions_A": [[-8.47, -5.12, 6.75], [-6.7, -7.4, 7.33], [-8.17, -9.98, 7.2], [-6.78, -2.45, 7.24], [-6.54, -5.64, 7.04], [-8.33, -8.18, 7.12], [-6.63, -0.71, 6.83], [-8.41, -3.18, 7.11], [-11.16, -0.05, 8.43], [-9.32, -2.51, 8.57], [-11.2, -5.01, 8.53], [-9.35, -7.56, 8.57], [-9.18, -0.6, 8.57], [-11.18, -3.05, 8.58], [-9.46, -5.7, 8.45], [-11.18, -8.08, 8.62], [-8.41, -5.07, 10.1], [-6.5, -7.5, 10.21], [-8.34, -10.08, 10.17], [-6.55, -2.51, 10.2], [-6.41, -5.59, 10.17], [-8.36, -8.1, 10.18], [-6.6, -0.63, 10.1], [-8.4, -2.99, 10.19], [-11.18, -0.0, 11.76], [-9.28, -2.43, 11.76], [-11.15, -5.0, 11.76], [-9.32, -7.57, 11.76], [-9.19, -0.53, 11.76], [-11.14, -3.04, 11.76], [-9.43, -5.7, 11.76], [-11.18, -8.03, 11.76], [-8.39, -5.06, 13.36], [-6.48, -7.49, 13.36], [-8.35, -10.06, 13.36], [-6.53, -2.51, 13.36], [-6.39, -5.58, 13.36], [-8.35, -8.1, 13.36], [-6.63, -0.64, 13.36], [-8.39, -2.98, 13.36], [-11.18, -0.0, 14.96], [-9.28, -2.43, 14.96], [-11.15, -5.0, 14.96], [-9.32, -7.57, 14.96], [-9.19, -0.53, 14.96], [-11.14, -3.04, 14.96], [-9.43, -5.7, 14.96], [-11.18, -8.03, 14.96], [-8.39, -5.06, 16.56], [-6.48, -7.49, 16.56], [-8.35, -10.06, 16.56], [-6.53, -2.51, 16.56], [-6.39, -5.58, 16.56], [-8.35, -8.1, 16.56], [-6.63, -0.64, 16.56], [-8.39, -2.98, 16.56], [-11.18, -0.0, 18.16], [-9.28, -2.43, 18.16], [-11.15, -5.0, 18.16], [-9.32, -7.57, 18.16], [-9.19, -0.53, 18.16], [-11.14, -3.04, 18.16], [-9.43, -5.7, 18.16], [-11.18, -8.03, 18.16], [-8.41, -5.08, 19.82], [-6.49, -7.49, 19.74], [-8.35, -10.08, 19.76], [-6.53, -2.5, 19.74], [-6.42, -5.59, 19.75], [-8.36, -8.1, 19.75], [-6.63, -0.62, 19.77], [-8.38, -3.0, 19.73], [-0.02, -0.03, 21.45], [-9.27, -2.43, 21.3], [-11.16, -5.05, 21.39], [-9.34, -7.58, 21.32], [-9.21, -0.52, 21.31], [-11.11, -3.1, 21.32], [-9.41, -5.71, 21.51], [-11.2, -8.06, 21.33], [-8.51, -4.97, 23.19], [-6.54, -7.5, 22.89], [-2.83, -0.07, 22.92], [-6.52, -2.43, 22.92], [-6.56, -5.59, 22.89], [-8.33, -8.23, 22.83], [-6.71, -0.56, 23.04], [-8.33, -2.93, 22.87], [-0.36, -0.2, 24.64], [-9.3, -2.24, 24.34], [-11.15, -5.15, 24.56], [-9.33, -7.7, 24.26], [-9.57, -0.42, 24.35], [-10.85, -3.31, 24.4], [-9.4, -5.94, 24.94], [-11.08, -8.16, 24.43], [-2.88, -5.12, 6.75], [-12.29, -7.4, 7.33], [-13.76, -9.98, 7.2], [-12.37, -2.45, 7.24], [-12.13, -5.64, 7.04], [-13.92, -8.18, 7.12], [-1.04, -0.71, 6.83], [-2.81, -3.18, 7.11], [-5.57, -0.05, 8.43], [-3.72, -2.51, 8.57], [-5.61, -5.01, 8.53], [-14.95, -7.56, 8.57], [-3.59, -0.6, 8.57], [-5.59, -3.05, 8.58], [-3.86, -5.7, 8.45], [-5.59, -8.08, 8.62], [-2.82, -5.07, 10.1], [-12.09, -7.5, 10.21], [-13.94, -10.08, 10.17], [-12.14, -2.51, 10.2], [-12.0, -5.59, 10.17], [-13.96, -8.1, 10.18], [-1.01, -0.63, 10.1], [-2.81, -2.99, 10.19], [-5.59, -0.0, 11.76], [-3.69, -2.43, 11.76], [-5.56, -5.0, 11.76], [-14.91, -7.57, 11.76], [-3.59, -0.53, 11.76], [-5.55, -3.04, 11.76], [-3.83, -5.7, 11.76], [-5.59, -8.03, 11.76], [-13.98, -5.06, 13.36], [-12.07, -7.49, 13.36], [-13.94, -10.06, 13.36], [-12.12, -2.51, 13.36], [-11.98, -5.58, 13.36], [-13.94, -8.1, 13.36], [-1.04, -0.64, 13.36], [-2.79, -2.98, 13.36], [-5.59, -0.0, 14.96], [-3.69, -2.43, 14.96], [-5.56, -5.0, 14.96], [-14.91, -7.57, 14.96], [-3.59, -0.53, 14.96], [-5.55, -3.04, 14.96], [-3.83, -5.7, 14.96], [-5.59, -8.03, 14.96], [-13.98, -5.06, 16.56], [-12.07, -7.49, 16.56], [-13.94, -10.06, 16.56], [-12.12, -2.51, 16.56], [-11.98, -5.58, 16.56], [-13.94, -8.1, 16.56], [-1.04, -0.64, 16.56], [-2.79, -2.98, 16.56], [-5.59, -0.0, 18.16], [-3.69, -2.43, 18.16], [-5.56, -5.0, 18.16], [-14.91, -7.57, 18.16], [-3.59, -0.53, 18.16], [-5.55, -3.04, 18.16], [-3.83, -5.7, 18.16], [-5.59, -8.03, 18.16], [-13.99, -5.09, 19.8], [-12.08, -7.5, 19.75], [-13.95, -10.04, 19.75], [-12.11, -2.52, 19.76], [-11.98, -5.6, 19.78], [-13.95, -8.07, 19.76], [-1.02, -0.64, 19.8], [-2.78, -3.01, 19.72], [-5.62, -0.02, 21.4], [-3.68, -2.51, 21.31], [-5.61, -4.98, 21.35], [-14.96, -7.54, 21.33], [-3.64, -0.6, 21.33], [-5.57, -3.02, 21.32], [-3.87, -5.67, 21.44], [-5.61, -8.05, 21.33], [-14.06, -5.22, 23.17], [-12.09, -7.57, 22.96], [-14.05, -10.0, 22.94], [-12.05, -2.69, 22.95], [-12.01, -5.67, 23.0], [-14.0, -8.05, 22.94], [-1.14, -0.83, 22.96], [-2.73, -3.15, 22.84], [-5.72, -0.03, 24.72], [-3.67, -2.54, 24.32], [-5.71, -4.84, 24.4], [-15.13, -7.66, 24.46], [-3.67, -0.65, 24.56], [-5.45, -3.01, 24.35], [-4.17, -5.8, 24.7], [-5.73, -8.25, 24.41], [-2.51, -1.72, 38.07], [-6.03, -9.8, 37.66], [-9.29, -9.81, 37.42], [-10.81, -1.72, 35.45], [-2.96, -1.72, 34.97], [-6.17, -9.81, 34.57], [-7.72, -9.81, 32.75], [-10.94, -1.72, 32.28], [-2.96, -1.72, 31.82], [-4.57, -1.73, 30.06], [-7.76, -9.8, 29.55], [-10.99, -1.64, 29.14], [-1.28, -1.48, 27.2], [-10.14, -3.64, 26.89], [-8.47, -9.76, 26.25], [-13.69, -9.81, 38.07], [-11.62, -7.78, 37.66], [-14.88, -7.78, 37.42], [-10.81, -9.81, 35.45], [-14.14, -9.81, 34.97], [-11.76, -7.78, 34.57], [-13.32, -7.78, 32.75], [-10.94, -9.81, 32.28], [-14.15, -9.8, 31.82], [-15.76, -9.7, 30.03], [-13.31, -7.78, 29.57], [-11.03, -9.8, 29.22], [-12.47, -9.88, 27.32], [-4.58, -1.86, 27.01], [-13.47, -7.82, 26.5], [-8.1, -7.78, 38.07], [-6.03, -5.76, 37.66], [-9.29, -5.76, 37.42], [-5.22, -7.78, 35.45], [-8.55, -7.78, 34.97], [-6.17, -5.76, 34.57], [-7.72, -5.76, 32.75], [-5.35, -7.78, 32.28], [-8.55, -7.78, 31.82], [-10.1, -7.74, 29.96], [-7.77, -5.77, 29.58], [-5.54, -7.81, 28.79], [-6.66, -7.9, 26.19], [-15.37, -9.86, 26.91], [-7.85, -5.79, 26.31], [-13.69, -5.76, 38.07], [-11.62, -3.74, 37.66], [-3.69, -3.74, 37.42], [-10.81, -5.76, 35.45], [-14.14, -5.76, 34.97], [-11.76, -3.74, 34.57], [-2.13, -3.74, 32.75], [-10.94, -5.76, 32.28], [-14.15, -5.76, 31.82], [-4.57, -5.9, 30.04], [-2.15, -3.69, 29.51], [-11.08, -5.7, 29.13], [-12.46, -5.61, 27.02], [-10.33, -7.57, 26.86], [-2.35, -3.5, 26.44], [-8.1, -3.74, 38.07], [-6.03, -1.72, 37.66], [-9.29, -1.72, 37.42], [-5.22, -3.74, 35.45], [-8.55, -3.74, 34.97], [-6.17, -1.72, 34.57], [-7.72, -1.72, 32.75], [-5.35, -3.74, 32.28], [-8.55, -3.74, 31.82], [-10.15, -3.71, 30.02], [-7.73, -1.73, 29.6], [-5.35, -3.83, 29.17], [-6.97, -3.85, 27.41], [-4.31, -5.7, 26.93], [-7.87, -1.86, 26.53]], "largest_force_eV_per_A": 0.057}, "run_times": ["structure search with the learned potential PET-MAD and D3 (267 atoms): 599 s on 16 vCPUs (AMD EPYC).", "r²SCAN+rVV10 potentials and edges of a bulk crystal in our DFT code (8 atoms): 4 s on 16 vCPUs (AMD EPYC).", "HSE06 band edges of a bulk crystal in our DFT code (8 atoms): 8 s on 16 vCPUs (AMD EPYC).", "r²SCAN+rVV10 relaxation of a slab in our DFT code, 3 runs (75 to 267 atoms): 108 to 1,524 s each on 16 vCPUs (AMD EPYC, Intel Xeon).", "r²SCAN+rVV10 single point of a slab in our DFT code (267 atoms): 573 s on 60 vCPUs (Intel Xeon).", "r²SCAN+rVV10 single point of a slab in our DFT code, 2 runs (75 to 192 atoms): 141 to 247 s each on 16 vCPUs (AMD EPYC, Intel Xeon)."]}